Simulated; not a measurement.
{"formula": "Ba3PdAl10O20", "space_group": "C2/m", "property": "effective masses", "method": {"name": "r²SCAN without spin–orbit coupling or phonons, as the bare bands' conductivity masses, averaged over each edge's carriers at 300 K", "program": "The DFT code and BoltzTraP2 26.3.1"}, "notes": ["A carrier's mass is the harmonic mean over directions.", "The distance to the next band is the least at one k-point, among the states within 0.1 eV of the edge.", "A density-of-states mass gives the effective density of states at 300 K, and can lie under the conductivity mass where a band isn't parabolic.", "Values are capped at 50 mₑ. A heavier mass is only rough, and the interpolation's noise can make it far too light.", "Coordinates of k are in the reciprocal axes of the conventional cell.", "The remaining notes are on the crystal's structure and ground state.", "In our tests on compounds of Rh, Ir, Pd, Pt or Au with oxygen or a halogen, the gap in r²SCAN was typically 30 to 50% narrower than HSE06's, which may itself be too wide."], "caution": "Some of these results are doubtful; see the notes after them.", "structure": {"cell": {"a": 15.597, "b": 11.328, "c": 5.031, "beta": 107.85}, "sites": [["Ba", "2a", 0, 0, 0], ["Ba", "4i", 0.2773, 0, 0.2553], ["Pd", "2b", 0, 0.5, 0], ["Al", "4h", 0, 0.3651, 0.5], ["Al", "8j", 0.1357, 0.287, 0.1647], ["Al", "8j", 0.147, 0.14, 0.6605], ["O", "4i", 0.1066, 0, 0.5331], ["O", "4i", 0.436, 0, 0.5967], ["O", "8j", 0.0702, 0.3753, 0.8817], ["O", "8j", 0.0855, 0.2553, 0.4344], ["O", "8j", 0.138, 0.1518, 0.999], ["O", "8j", 0.2387, 0.3563, 0.3085]], "relaxed_in": "r²SCAN", "starting_structure": "a guess, made by putting other elements into another crystal's structure, and relaxing or resizing it with learned potentials"}, "values": {"electron_mass_mₑ": "over 50", "electron_masses_by_direction_mₑ": {"at 3° from a": 49, "along b": "over 50", "at 3° from the normal to the ab plane": "over 50"}, "electron_density_of_states_mass_mₑ": 19, "effective_density_of_conduction_states_at_300_K_per_cm3": 2.1e+21, "conduction_bottom_at": "zone-boundary point k = (1, 0, −0.5)", "distance_to_the_next_conduction_band_eV": 0.2, "hole_mass_mₑ": 4.0, "hole_masses_by_direction_mₑ": {"along c": 1.4, "normal to the bc plane": "over 50", "along b": "over 50"}, "hole_density_of_states_mass_mₑ": 6.1, "effective_density_of_valence_states_at_300_K_per_cm3": 3.8e+20, "valence_top_at": "zone-boundary point k = (0, 0, 0.5)", "distance_to_the_next_valence_band_eV": 0.37}, "ground_state": {"method": "r²SCAN", "program": "dft", "energy_above_hull_meV_per_atom": 0, "magnetic_order": "none"}, "notes_on_the_results": {"notes": ["Electrons, whose edge lies at the zone-boundary point k = (1, 0, −0.5): 48.9 mₑ at 3° from a, 84 along b and 180 at 3° from the normal to the ab plane, with a harmonic mean of 79. Their density-of-states mass, with all bands and valleys, is 19.3 mₑ. At the edge's own wavevector, the next band lies 0.30 eV higher. Among the states within 0.1 eV of the edge, that vertical distance falls to about 0.20 eV.", "Holes, whose edge lies at the zone-boundary point k = (0, 0, 0.5): 1.39 mₑ along c, 55 normal to the bc plane and 93 along b, with a harmonic mean of 4.01. Their density-of-states mass, with all bands and valleys, is 6.10 mₑ. At the edge's own wavevector, the next band lies 0.59 eV lower. Among the states within 0.1 eV of the edge, that vertical distance falls to about 0.37 eV."], "on_the_method": {"known_error": "We have no test on bands as narrow as its electrons' and holes', whose masses depend strongly on the functional, and whose real carriers often hop as small polarons."}}, "run_times": {"this_property": ["r²SCAN single point with band energies, 4 runs (34 atoms, 24 k-points): from 13 s (bands at 42 k-points) to 56 s (bands at 320 k-points) on 16 vCPUs, summing to 2.3 min.", "BoltzTraP2, band interpolation and Boltzmann transport (34 atoms, 4 bands, 186 irreducible k-points): 3 s on 4 vCPUs (AMD EPYC).", "Together these used 37 vCPU-minutes."]}}